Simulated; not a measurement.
{"series": "The (100) films of CoSi2 (fluorite) with both faces ending in Si, with F on the upper face", "what_changes": "the thickness", "about": "These values are gathered from the members' own records, and the series may have further members that aren't given here. A pair of members is compared in the methods that have both. The methods disagree on it if two put it in opposite orders, each by more than any stated margin, and it's otherwise too close to tell if one is within that margin. Signs are counted likewise. A percentage is null where the mean size is within the margin. Agreement between methods doesn't show that they're right.", "quantities": [{"quantity": "the ballistic conductance per area along [011], in 1/(fΩ m²)", "methods_and_checks": ["Plane-wave DFT in VASP, for perfect, free-standing cuts through the crystal, relaxed in r²SCAN, and scaled to each other method's lattice. The cover has one atom in each repeat of the bare film, or 7.1 per nm². It's perfectly ordered, so it changes the bands but scatters nothing. Its atoms lie 3.8 Å apart, in rows that are 3.8 Å apart and run at 0° to [011] and 45° to [001]. Sizes are nominal. The ballistic conductance counts the open channels at 300 K, and isn't a resistivity. It hasn't been checked against measurements."], "members": [{"member": "0.71 nm, of Co2FSi6", "r²SCAN": 0.709, "PBEsol": 0.732, "RPBE": 0.762}, {"member": "1.24 nm, of Co4FSi10", "r²SCAN": 0.798, "PBEsol": 0.8, "RPBE": 0.769}], "agreement": {"margin": 0.02, "all methods": {"on_each_member's_sign": {"agree": 2, "disagree": 0}, "on_each_pair's_order": {"agree": 0, "disagree": 0, "too_close_to_tell": 1}}, "PBEsol against r²SCAN": {"on_each_member's_sign": {"agree": 2, "disagree": 0}, "on_each_pair's_order": {"agree": 1, "disagree": 0}, "mean_difference": 0.0125, "mean_absolute_difference_as_percent_of_the_mean_size": 1.7, "mean_absolute_difference_in_changes_between_members_as_percent_of_their_mean_size": 23.6}, "RPBE against r²SCAN": {"on_each_member's_sign": {"agree": 2, "disagree": 0}, "on_each_pair's_order": {"agree": 0, "disagree": 0, "too_close_to_tell": 1}, "mean_difference": 0.012, "mean_absolute_difference_as_percent_of_the_mean_size": 5.4, "mean_absolute_difference_in_changes_between_members_as_percent_of_their_mean_size": 92.1}}}, {"quantity": "the ballistic conductance per area along [001], in 1/(fΩ m²)", "methods_and_checks": ["Plane-wave DFT in VASP, for perfect, free-standing cuts through the crystal, relaxed in r²SCAN, and scaled to each other method's lattice. The cover has one atom in each repeat of the bare film, or 7.1 per nm². It's perfectly ordered, so it changes the bands but scatters nothing. Its atoms lie 3.8 Å apart, in rows that are 3.8 Å apart and run at 0° to [011] and 45° to [001]. Sizes are nominal. The ballistic conductance counts the open channels at 300 K, and isn't a resistivity. It hasn't been checked against measurements."], "members": [{"member": "0.71 nm, of Co2FSi6", "r²SCAN": 0.721, "PBEsol": 0.738, "RPBE": 0.76}, {"member": "1.24 nm, of Co4FSi10", "r²SCAN": 0.792, "PBEsol": 0.793, "RPBE": 0.761}], "agreement": {"margin": 0.02, "all methods": {"on_each_member's_sign": {"agree": 2, "disagree": 0}, "on_each_pair's_order": {"agree": 0, "disagree": 0, "too_close_to_tell": 1}}, "PBEsol against r²SCAN": {"on_each_member's_sign": {"agree": 2, "disagree": 0}, "on_each_pair's_order": {"agree": 1, "disagree": 0}, "mean_difference": 0.009, "mean_absolute_difference_as_percent_of_the_mean_size": 1.2, "mean_absolute_difference_in_changes_between_members_as_percent_of_their_mean_size": 22.5}, "RPBE against r²SCAN": {"on_each_member's_sign": {"agree": 2, "disagree": 0}, "on_each_pair's_order": {"agree": 0, "disagree": 0, "too_close_to_tell": 1}, "mean_difference": 0.004, "mean_absolute_difference_as_percent_of_the_mean_size": 4.6, "mean_absolute_difference_in_changes_between_members_as_percent_of_their_mean_size": 98.6}}}, {"quantity": "the adsorption energy over half a molecule, in eV", "methods_and_checks": ["Plane-wave DFT in VASP, for perfect, free-standing cuts through the crystal, relaxed in r²SCAN, and scaled to each other method's lattice. The cover has one atom in each repeat of the bare film, or 7.1 per nm². It's perfectly ordered, so it changes the bands but scatters nothing. Its atoms lie 3.8 Å apart, in rows that are 3.8 Å apart and run at 0° to [011] and 45° to [001]. Sizes are nominal. The ballistic conductance counts the open channels at 300 K, and isn't a resistivity. It hasn't been checked against measurements."], "members": [{"member": "0.71 nm, of Co2FSi6", "r²SCAN": -4.38, "PBEsol": -4.13, "RPBE": -3.93}, {"member": "1.24 nm, of Co4FSi10", "r²SCAN": -4.42, "PBEsol": -4.17, "RPBE": -3.98}], "agreement": {"margin": 0.03, "all methods": {"on_each_member's_sign": {"agree": 2, "disagree": 0}, "on_each_pair's_order": {"agree": 1, "disagree": 0}}, "PBEsol against r²SCAN": {"on_each_member's_sign": {"agree": 2, "disagree": 0}, "on_each_pair's_order": {"agree": 1, "disagree": 0}, "mean_difference": 0.25, "mean_absolute_difference_as_percent_of_the_mean_size": 5.7, "mean_absolute_difference_in_changes_between_members_as_percent_of_their_mean_size": 0.0}, "RPBE against r²SCAN": {"on_each_member's_sign": {"agree": 2, "disagree": 0}, "on_each_pair's_order": {"agree": 1, "disagree": 0}, "mean_difference": 0.445, "mean_absolute_difference_as_percent_of_the_mean_size": 10.1, "mean_absolute_difference_in_changes_between_members_as_percent_of_their_mean_size": 25.0}}}]}